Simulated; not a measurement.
{"series": "Selective deposition: Hf(NEtMe)₄ [tetrakis(ethylmethylamido)hafnium] on a layer of hexyne [3-hexyne] on each surface", "what_changes": "the surface", "about": "These values are gathered from the members' own records, and the series may have further members that aren't given here. A pair of members is compared in the methods that have both. The methods disagree on it if two put it in opposite orders, each by more than any stated margin, and it's otherwise too close to tell if one is within that margin. Signs are counted likewise. A percentage is null where the mean size is within the margin. Agreement between methods doesn't show that they're right.", "quantities": [{"quantity": "the whole precursor's adsorption energy on the full layer, in eV", "methods_and_checks": ["Plane-wave PAW DFT on slabs in the DFT code. Learned potentials proposed the structures, r²SCAN+rVV10 converged them, and any other method is a single point on those. Energies have no zero-point terms. Each member has the fastest of its searched reactions, by transition-state theory at 250 °C and 10 Pa, so the sort can change along the series. A product can fall back until its by-product leaves, or until a further step uses it up, which is assumed to take a second. An H atom that splits off an arriving molecule on a metal is assumed not to return. The layer is one packing in a small periodic cell, on an ideal slab, and a missing molecule repeats in every cell. A real layer has a range of gaps, and boundaries and dirt, and can spread aside to make room. A co-reactant can also change it, as by hydrolysing a silane's remaining ligands. So these numbers don't say whether a real film grows. No barrier in a layer has been checked against a measurement. Forty cases on layers were searched again, from another seed and with twice the effort. In r²SCAN+rVV10, 76 bound states moved by 0.06 eV on average (5% of the binding), and three were lower by 0.2 to 0.9 eV. 126 reactions' tops moved by 0.15 eV (13% of their mean distance from the gas's level): 12 were lower by 0.2 to 1.3 eV, and 14 higher by 0.2 to 1.0. So the fastest rate at 250 °C moved over a hundredfold on 17 of 75 faces. Both searches share their potentials and their rules for sites, and can miss the same path. These are calculated steps on ideal slabs, and no forecast of whether or where a film grows, even where the methods agree. A rule that we built on such steps called 22 of 50 published cases of selective deposition rightly (44%), where always saying “no selectivity” gets 25."], "members": [{"member": "bare Cu(111)", "r²SCAN+rVV10": -0.81, "rev-vdW-DF2": -0.67, "optB88-vdW": -1.03}, {"member": "bare Ru(0001)", "r²SCAN+rVV10": -0.85, "rev-vdW-DF2": -0.7, "optB88-vdW": -1.06}, {"member": "bare W(110)", "r²SCAN+rVV10": -0.85, "rev-vdW-DF2": -0.72, "optB88-vdW": -1.06}], "agreement": {"margin": 0.1, "all methods": {"on_each_member's_sign": {"agree": 3, "disagree": 0}, "on_each_pair's_order": {"agree": 0, "disagree": 0, "too_close_to_tell": 3}}, "rev-vdW-DF2 against r²SCAN+rVV10": {"on_each_member's_sign": {"agree": 3, "disagree": 0}, "on_each_pair's_order": {"agree": 0, "disagree": 0, "too_close_to_tell": 3}, "mean_difference": 0.14, "mean_absolute_difference_as_percent_of_the_mean_size": 16.7, "mean_absolute_difference_in_changes_between_members_as_percent_of_their_mean_size": null}, "optB88-vdW against r²SCAN+rVV10": {"on_each_member's_sign": {"agree": 3, "disagree": 0}, "on_each_pair's_order": {"agree": 0, "disagree": 0, "too_close_to_tell": 3}, "mean_difference": -0.213, "mean_absolute_difference_as_percent_of_the_mean_size": 25.5, "mean_absolute_difference_in_changes_between_members_as_percent_of_their_mean_size": null}}}, {"quantity": "the energy of the fastest reaction's top on the full layer, from the reactants, in eV", "methods_and_checks": ["Plane-wave PAW DFT on slabs in the DFT code. Learned potentials proposed the structures, r²SCAN+rVV10 converged them, and any other method is a single point on those. Energies have no zero-point terms. Each member has the fastest of its searched reactions, by transition-state theory at 250 °C and 10 Pa, so the sort can change along the series. A product can fall back until its by-product leaves, or until a further step uses it up, which is assumed to take a second. An H atom that splits off an arriving molecule on a metal is assumed not to return. The layer is one packing in a small periodic cell, on an ideal slab, and a missing molecule repeats in every cell. A real layer has a range of gaps, and boundaries and dirt, and can spread aside to make room. A co-reactant can also change it, as by hydrolysing a silane's remaining ligands. So these numbers don't say whether a real film grows. No barrier in a layer has been checked against a measurement. Forty cases on layers were searched again, from another seed and with twice the effort. In r²SCAN+rVV10, 76 bound states moved by 0.06 eV on average (5% of the binding), and three were lower by 0.2 to 0.9 eV. 126 reactions' tops moved by 0.15 eV (13% of their mean distance from the gas's level): 12 were lower by 0.2 to 1.3 eV, and 14 higher by 0.2 to 1.0. So the fastest rate at 250 °C moved over a hundredfold on 17 of 75 faces. Both searches share their potentials and their rules for sites, and can miss the same path. These are calculated steps on ideal slabs, and no forecast of whether or where a film grows, even where the methods agree. A rule that we built on such steps called 22 of 50 published cases of selective deposition rightly (44%), where always saying “no selectivity” gets 25."], "members": [{"member": "bare Cu(111)", "note": "Hf(NEtMe)₄ → C₁₂H₃₁HfN₄* + H*, by C–H scission. Its product has a HfC₁₂H₃₁N₄ with no bond to the face or the layer. Whether that would stay wasn't calculated. Somewhere on its path inhibitors have moved across the face, with no barrier calculated for that.", "r²SCAN+rVV10": 0.77, "rev-vdW-DF2": 0.95, "optB88-vdW": 0.61}, {"member": "bare Ru(0001)", "note": "Hf(NEtMe)₄ → C₁₂H₃₁HfN₄* + H*, by C–H scission.", "r²SCAN+rVV10": 1.15, "rev-vdW-DF2": 1.48, "optB88-vdW": 1.14}, {"member": "bare W(110)", "note": "Hf(NEtMe)₄ → C₁₂H₃₁HfN₄* + H*, by C–H scission.", "r²SCAN+rVV10": 1.24, "rev-vdW-DF2": 1.47, "optB88-vdW": 1.17}], "agreement": {"margin": 0.1, "all methods": {"on_each_member's_sign": {"agree": 3, "disagree": 0}, "on_each_pair's_order": {"agree": 2, "disagree": 0, "too_close_to_tell": 1}}, "rev-vdW-DF2 against r²SCAN+rVV10": {"on_each_member's_sign": {"agree": 3, "disagree": 0}, "on_each_pair's_order": {"agree": 2, "disagree": 0, "too_close_to_tell": 1}, "mean_difference": 0.247, "mean_absolute_difference_as_percent_of_the_mean_size": 23.4, "mean_absolute_difference_in_changes_between_members_as_percent_of_their_mean_size": 31.9}, "optB88-vdW against r²SCAN+rVV10": {"on_each_member's_sign": {"agree": 3, "disagree": 0}, "on_each_pair's_order": {"agree": 2, "disagree": 0, "too_close_to_tell": 1}, "mean_difference": -0.08, "mean_absolute_difference_as_percent_of_the_mean_size": 7.6, "mean_absolute_difference_in_changes_between_members_as_percent_of_their_mean_size": 31.9}}}, {"quantity": "the whole precursor's adsorption energy on the layer with one molecule missing, in eV", "methods_and_checks": ["Plane-wave PAW DFT on slabs in the DFT code. Learned potentials proposed the structures, r²SCAN+rVV10 converged them, and any other method is a single point on those. Energies have no zero-point terms. Each member has the fastest of its searched reactions, by transition-state theory at 250 °C and 10 Pa, so the sort can change along the series. A product can fall back until its by-product leaves, or until a further step uses it up, which is assumed to take a second. An H atom that splits off an arriving molecule on a metal is assumed not to return. The layer is one packing in a small periodic cell, on an ideal slab, and a missing molecule repeats in every cell. A real layer has a range of gaps, and boundaries and dirt, and can spread aside to make room. A co-reactant can also change it, as by hydrolysing a silane's remaining ligands. So these numbers don't say whether a real film grows. No barrier in a layer has been checked against a measurement. Forty cases on layers were searched again, from another seed and with twice the effort. In r²SCAN+rVV10, 76 bound states moved by 0.06 eV on average (5% of the binding), and three were lower by 0.2 to 0.9 eV. 126 reactions' tops moved by 0.15 eV (13% of their mean distance from the gas's level): 12 were lower by 0.2 to 1.3 eV, and 14 higher by 0.2 to 1.0. So the fastest rate at 250 °C moved over a hundredfold on 17 of 75 faces. Both searches share their potentials and their rules for sites, and can miss the same path. These are calculated steps on ideal slabs, and no forecast of whether or where a film grows, even where the methods agree. A rule that we built on such steps called 22 of 50 published cases of selective deposition rightly (44%), where always saying “no selectivity” gets 25."], "members": [{"member": "bare Cu(111)", "r²SCAN+rVV10": -1.08, "rev-vdW-DF2": -0.91, "optB88-vdW": -1.31}, {"member": "bare Ru(0001)", "r²SCAN+rVV10": -0.76, "rev-vdW-DF2": -0.62, "optB88-vdW": -0.93}, {"member": "bare W(110)", "r²SCAN+rVV10": -1.0, "rev-vdW-DF2": -0.85, "optB88-vdW": -1.23}], "agreement": {"margin": 0.1, "all methods": {"on_each_member's_sign": {"agree": 3, "disagree": 0}, "on_each_pair's_order": {"agree": 2, "disagree": 0, "too_close_to_tell": 1}}, "rev-vdW-DF2 against r²SCAN+rVV10": {"on_each_member's_sign": {"agree": 3, "disagree": 0}, "on_each_pair's_order": {"agree": 2, "disagree": 0, "too_close_to_tell": 1}, "mean_difference": 0.153, "mean_absolute_difference_as_percent_of_the_mean_size": 16.2, "mean_absolute_difference_in_changes_between_members_as_percent_of_their_mean_size": 9.4}, "optB88-vdW against r²SCAN+rVV10": {"on_each_member's_sign": {"agree": 3, "disagree": 0}, "on_each_pair's_order": {"agree": 2, "disagree": 0, "too_close_to_tell": 1}, "mean_difference": -0.21, "mean_absolute_difference_as_percent_of_the_mean_size": 22.2, "mean_absolute_difference_in_changes_between_members_as_percent_of_their_mean_size": 18.7}}}, {"quantity": "the energy of the fastest reaction's top on the layer with one molecule missing, from the reactants, in eV", "methods_and_checks": ["Plane-wave PAW DFT on slabs in the DFT code. Learned potentials proposed the structures, r²SCAN+rVV10 converged them, and any other method is a single point on those. Energies have no zero-point terms. Each member has the fastest of its searched reactions, by transition-state theory at 250 °C and 10 Pa, so the sort can change along the series. A product can fall back until its by-product leaves, or until a further step uses it up, which is assumed to take a second. An H atom that splits off an arriving molecule on a metal is assumed not to return. The layer is one packing in a small periodic cell, on an ideal slab, and a missing molecule repeats in every cell. A real layer has a range of gaps, and boundaries and dirt, and can spread aside to make room. A co-reactant can also change it, as by hydrolysing a silane's remaining ligands. So these numbers don't say whether a real film grows. No barrier in a layer has been checked against a measurement. Forty cases on layers were searched again, from another seed and with twice the effort. In r²SCAN+rVV10, 76 bound states moved by 0.06 eV on average (5% of the binding), and three were lower by 0.2 to 0.9 eV. 126 reactions' tops moved by 0.15 eV (13% of their mean distance from the gas's level): 12 were lower by 0.2 to 1.3 eV, and 14 higher by 0.2 to 1.0. So the fastest rate at 250 °C moved over a hundredfold on 17 of 75 faces. Both searches share their potentials and their rules for sites, and can miss the same path. These are calculated steps on ideal slabs, and no forecast of whether or where a film grows, even where the methods agree. A rule that we built on such steps called 22 of 50 published cases of selective deposition rightly (44%), where always saying “no selectivity” gets 25."], "members": [{"member": "bare Cu(111)", "note": "Hf(NEtMe)₄ → C₁₂H₃₁HfN₄* + H*, by C–H scission. Its product has a HfC₁₂H₃₁N₄ with no bond to the face or the layer. Whether that would stay wasn't calculated. Somewhere on its path inhibitors have moved across the face, with no barrier calculated for that.", "r²SCAN+rVV10": 0.15, "rev-vdW-DF2": 0.38, "optB88-vdW": 0.04}, {"member": "bare Ru(0001)", "note": "Hf(NEtMe)₄ → C₁₂H₃₁HfN₄* + H*, by C–H scission. Its product has a HfC₁₂H₃₁N₄ with no bond to the face or the layer. Whether that would stay wasn't calculated.", "r²SCAN+rVV10": 0.23, "rev-vdW-DF2": 0.41, "optB88-vdW": 0.1}, {"member": "bare W(110)", "note": "Hf(NEtMe)₄ → C₁₂H₃₁HfN₄* + H*, by C–H scission.", "r²SCAN+rVV10": -0.28, "rev-vdW-DF2": -0.03, "optB88-vdW": -0.3}], "agreement": {"margin": 0.1, "all methods": {"on_each_member's_sign": {"agree": 0, "disagree": 0, "too_close_to_tell": 3}, "on_each_pair's_order": {"agree": 2, "disagree": 0, "too_close_to_tell": 1}}, "rev-vdW-DF2 against r²SCAN+rVV10": {"on_each_member's_sign": {"agree": 2, "disagree": 0, "too_close_to_tell": 1}, "on_each_pair's_order": {"agree": 2, "disagree": 0, "too_close_to_tell": 1}, "mean_difference": 0.22, "mean_absolute_difference_as_percent_of_the_mean_size": 100.0, "mean_absolute_difference_in_changes_between_members_as_percent_of_their_mean_size": 13.7}, "optB88-vdW against r²SCAN+rVV10": {"on_each_member's_sign": {"agree": 1, "disagree": 0, "too_close_to_tell": 2}, "on_each_pair's_order": {"agree": 2, "disagree": 0, "too_close_to_tell": 1}, "mean_difference": -0.0867, "mean_absolute_difference_as_percent_of_the_mean_size": 39.4, "mean_absolute_difference_in_changes_between_members_as_percent_of_their_mean_size": 21.6}}}]}